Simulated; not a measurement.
{"material": "Im-3m Nb(110) on P6₃/mmc BaAgP(11-20)", "family": "metals on semiconductors and insulators", "design": {"substrate": "BaAgP", "film": "Nb", "fit": 1}, "method": "One abrupt interface between two stoichiometric slabs in vacuum, at 0 K, with the film strained to the substrate. Indices are on the axes of each space group's standard setting. Each crystal was relaxed beforehand in r²SCAN+rVV10 in VASP. The learned potential PET-MAD ranked its faces and endings, and with D3 chose the arrangement, and but for magnetic metals and some other magnets set the film's thinning and inner displacements and each slab's far face, which DFT holds as they are. r²SCAN+rVV10 in our DFT code (PAW, 480 eV, dipole correction) relaxed up to 6 Å on each side of the interface, and the same atoms of each slab alone, for up to three pairs of endings. The values are those of the pair with the highest work of separation less the cost of its two cuts, which is the potential's less what the bare slabs gain in DFT. Band edges are those of the unstrained bulk crystals in HSE06, plus any spin–orbit shift from r²SCAN in VASP, lined up by the atoms' potentials in each slab's middle, and followed to the interface along any field there.", "check_against_measurements": {"summary": "The barriers were compared with published measurements on 249 pairs, whatever face was measured and with a pair's two barriers related by its measured gap, and were 0.45 eV off for electrons and 0.53 for holes (root mean square), with the largest misses on wide gaps. Their differences between two substrates under one metal beat predicting none, though for electrons only narrowly without the gaps of over 5 eV, but those between two metals on one substrate didn't: they were 0.44 eV off against 0.38, though 70% of those measured at 0.2 eV or more had the right sign. The works were compared with those of 62 pairs, mostly from liquid drops on ceramics or glass and then raised by 28% (the median by which the solid metals' calculated surface energies exceed their liquids' measured surface tensions), and were 0.76 J/m² too high on average, most of all on nitrides, SiC and diamond, and their differences were worse than predicting none (1.04 against 0.54 J/m²). The dipole is unchecked. Where two metals' barriers were calculated to differ by 0.65 eV or more, the measured difference was typically a third of that, so a ranking of metals is the calculation's, and may not hold in real contacts. The 25 electron barriers that were calculated at 0.6 eV or less, with 1.5 eV or more for holes, were 0.5 eV too low on average. About a fifth of the library was added after this comparison: most of its magnets, ordered alloys and semimetals, every crystal of over 24 atoms, and those with Pr, Nd or a noble gas. Eleven electron barriers with those metals, seven of them Cr's, were then 0.77 eV off, or 0.43 without Cr on BN, which was 2.2 eV too low. Three more were stopped unfinished.", "properties": {"electron barrier": {"bar": "missed, with an error in a change of substrate of 0.63 eV, against a bar of 0.40 and 1.31 for predicting no change", "least_change_taken_as_resolved": "0.65 eV"}, "hole barrier": {"bar": "missed, with an error in a change of substrate of 0.80 eV, against a bar of 0.40 and 1.71 for predicting no change", "least_change_taken_as_resolved": "0.8 eV"}}, "failed": {"a barrier's change between two metals on one substrate": "an error of 0.44 eV, against a bar of 0.40 and 0.38 for predicting no change", "work of separation": "an error in a change of 1.04 J/m², against a bar of 0.45 and 0.54 for predicting no change"}}, "known_limit": "Against measurements of liquid metals on crystals with a gap, this method's works of separation did worse than predicting no change. They are those of ideal, clean faces, and can be many times the measured ones, above all on diamond, SiC and nitrides.", "warnings": ["Nothing tests whether the two crystals would react, or whether this interface could be grown. Other faces, endings or oxygen contents can give very different values."], "caution": "Some of these results are doubtful; see the notes after them.", "substrate": {"formula": "BaAgP", "space_group": "P6_3/mmc", "lattice_lengths_A": [4.484, 4.484, 8.865], "face": "(11-20)", "cells_in_the_ending": 1, "outer_planes_before_relaxing": "Ba₂Ag₂P₂, Ba₂Ag₂P₂ at 2.2 Å", "hse06_gap_eV": 0.73, "r2scan_rvv10_gap_without_spin_orbit_coupling_eV": 0.39, "spin_orbit_coupling_included": true, "bare_ionisation_energy_eV": 3.43, "bare_electron_affinity_eV": 2.69}, "film": {"formula": "Nb", "space_group": "Im-3m", "lattice_lengths_A": [3.294, 3.294, 3.294], "face": "(110)", "cells_in_the_ending": 1, "outer_planes_before_relaxing": "Nb, Nb at 2.3 Å", "note": "The lattice lengths are the unstrained crystal's, and the bare levels the strained film's.", "bare_work_function_eV": 4.7}, "fit": "9 cells of Nb(110) on 1 of BaAgP(11-20), with [1-12] along [1-100], in 68.8 Å² and 105 atoms; the film is strained by +3.6% and −3.8% in the plane and +0.1% along its normal", "values": {"electron_barrier_eV": 0.13, "hole_barrier_eV": 0.6, "work_of_separation_J_per_m2": 2.29, "shortest_distance_across_A": 2.54, "interface_dipole_eV": 1.87}, "standard_errors": {"electron_barrier_eV": 0.2, "hole_barrier_eV": 0.2, "interface_dipole_eV": 0.2}, "definitions": {"electron_barrier_eV": "The substrate's conduction edge less the Fermi level.", "hole_barrier_eV": "The Fermi level less the substrate's valence edge.", "work_of_separation_J_per_m2": "The energy to part the interface into two relaxed slabs, with the film still strained.", "shortest_distance_across_A": "The shortest distance between an atom of the substrate and one of the film.", "interface_dipole_eV": "How far joining raises the film's levels against the substrate's, from where a common vacuum level puts them.", "standard_errors": "Rough allowances for tied endings, a field in a slab, charge in r²SCAN's bands or a semimetal's gap on the k-mesh. They aren't statistical, and leave out the method's own error."}, "search": ["the learned potential PET-MAD, with D3's dispersion, relaxed 32 placings, and has a work of separation of 2.35 J/m² for this one", "BaAgP ends, before relaxing and in one cell of its face, in Ba₂Ag₂P₂, Ba₂Ag₂P₂ at 2.2 Å"], "other_endings": [], "bonding": "shortest distance across 2.54 Å (Nb–P, the film's atom first); contacts within 1.17 times their covalent radii and 0.7 Å of both atoms' shortest: Nb–P 10.2 per nm² at 2.54–3.06 Å, Nb–Ag 8.7 per nm² at 2.78–3.11 Å, Nb–Ba 5.8 per nm² at 3.21–3.47 Å", "structure": {"cell_A": [[7.766, 0.0, 0.0], [0.0, 8.865, 0.0], [0.0, 0.0, 44.8]], "symbols": "Ba Ba Ag Ag P P Ba Ba Ag Ag P P Ba Ba Ag Ag P P Ba Ba Ag Ag P P Ba Ba Ag Ag P P Ba Ba Ag Ag P P Ba Ba Ag Ag P P Ba Ba Ag Ag P P Ba Ba Ag Ag P P Ba Ba Ag Ag P P Nb Nb Nb Nb Nb Nb Nb Nb Nb Nb Nb Nb Nb Nb Nb Nb Nb Nb Nb Nb Nb Nb Nb Nb Nb Nb Nb Nb Nb Nb Nb Nb Nb Nb Nb Nb Nb Nb Nb Nb Nb Nb Nb Nb Nb", "substrate_atoms": 60, "positions_from_the_learned_potential_A": [[3.89, 0.0, 6.51], [3.88, 4.43, 6.51], [0.92, 2.21, 6.8], [6.84, 6.64, 6.8], [1.51, 6.65, 6.55], [6.26, 2.22, 6.54], [7.77, 8.86, 8.82], [7.76, 4.43, 8.82], [5.21, 2.22, 8.82], [2.56, 6.65, 8.83], [5.15, 6.65, 8.71], [2.62, 2.22, 8.71], [3.88, 0.0, 11.03], [3.88, 4.43, 11.03], [1.29, 2.22, 11.03], [6.47, 6.65, 11.03], [1.29, 6.65, 11.03], [6.47, 2.22, 11.03], [7.77, 0.0, 13.27], [7.77, 4.43, 13.27], [5.18, 2.22, 13.27], [2.59, 6.65, 13.27], [5.18, 6.65, 13.27], [2.59, 2.22, 13.27], [3.88, 0.0, 15.52], [3.88, 4.43, 15.52], [1.29, 2.22, 15.52], [6.47, 6.65, 15.52], [1.29, 6.65, 15.52], [6.47, 2.22, 15.52], [7.77, 0.0, 17.76], [7.77, 4.43, 17.76], [5.18, 2.22, 17.76], [2.59, 6.65, 17.76], [5.18, 6.65, 17.76], [2.59, 2.22, 17.76], [3.88, 0.0, 20.0], [3.88, 4.43, 20.0], [1.29, 2.22, 20.0], [6.47, 6.65, 20.0], [1.29, 6.65, 20.0], [6.47, 2.22, 20.0], [0.01, 0.0, 22.18], [7.74, 4.46, 22.18], [5.16, 2.21, 22.22], [2.62, 6.62, 22.22], [5.15, 6.65, 22.28], [2.62, 2.22, 22.26], [3.85, 8.83, 24.58], [3.91, 4.39, 24.65], [1.32, 2.35, 24.39], [6.44, 6.77, 24.45], [1.32, 6.56, 24.38], [6.44, 2.16, 24.4], [0.3, 0.07, 26.29], [7.53, 4.44, 26.34], [5.33, 1.93, 26.74], [2.36, 6.39, 26.74], [5.44, 7.21, 27.08], [2.47, 2.48, 27.07], [6.51, 8.49, 38.29], [0.04, 0.62, 36.06], [6.52, 8.5, 33.72], [0.02, 0.61, 31.47], [6.47, 8.52, 29.09], [6.51, 2.58, 38.29], [0.04, 3.58, 36.06], [6.52, 2.59, 33.72], [0.07, 3.58, 31.42], [6.52, 2.61, 29.26], [1.34, 1.6, 38.29], [2.63, 2.59, 36.06], [1.34, 1.61, 33.72], [2.66, 2.58, 31.32], [1.29, 1.6, 29.14], [3.93, 0.61, 38.29], [5.22, 1.61, 36.06], [3.93, 0.62, 33.72], [5.19, 1.6, 31.34], [3.83, 0.59, 28.85], [6.51, 5.54, 38.29], [0.04, 6.53, 36.06], [6.52, 5.55, 33.72], [0.03, 6.52, 31.41], [6.5, 5.62, 29.11], [1.34, 4.55, 38.29], [2.63, 5.55, 36.06], [1.34, 4.56, 33.72], [2.64, 5.51, 31.37], [1.43, 4.51, 29.09], [3.93, 3.57, 38.29], [5.22, 4.56, 36.06], [3.93, 3.58, 33.72], [5.22, 4.57, 31.38], [3.99, 3.54, 28.93], [1.34, 7.51, 38.29], [2.63, 8.5, 36.06], [1.34, 7.52, 33.72], [2.64, 8.5, 31.37], [1.32, 7.49, 29.27], [3.93, 6.52, 38.29], [5.22, 7.52, 36.06], [3.93, 6.53, 33.72], [5.21, 7.53, 31.34], [3.92, 6.49, 29.01]], "relaxed_positions_A": [[3.89, 0.0, 6.51], [3.88, 4.43, 6.51], [0.92, 2.21, 6.8], [6.84, 6.64, 6.8], [1.51, 6.65, 6.55], [6.26, 2.22, 6.54], [7.77, 8.86, 8.82], [7.76, 4.43, 8.82], [5.21, 2.22, 8.82], [2.56, 6.65, 8.83], [5.15, 6.65, 8.71], [2.62, 2.22, 8.71], [3.88, 0.0, 11.03], [3.88, 4.43, 11.03], [1.29, 2.22, 11.03], [6.47, 6.65, 11.03], [1.29, 6.65, 11.03], [6.47, 2.22, 11.03], [7.77, 0.0, 13.27], [7.77, 4.43, 13.27], [5.18, 2.22, 13.27], [2.59, 6.65, 13.27], [5.18, 6.65, 13.27], [2.59, 2.22, 13.27], [3.88, 0.0, 15.52], [3.88, 4.43, 15.52], [1.29, 2.22, 15.52], [6.47, 6.65, 15.52], [1.29, 6.65, 15.52], [6.47, 2.22, 15.52], [7.77, 0.0, 17.76], [7.77, 4.43, 17.76], [5.18, 2.22, 17.76], [2.59, 6.65, 17.76], [5.18, 6.65, 17.76], [2.59, 2.22, 17.76], [3.88, 0.0, 20.0], [3.88, 4.43, 20.0], [1.29, 2.22, 20.0], [6.47, 6.65, 20.0], [1.29, 6.65, 20.0], [6.47, 2.22, 20.0], [0.01, -0.01, 22.18], [7.74, 4.45, 22.19], [5.16, 2.2, 22.23], [2.63, 6.62, 22.22], [5.16, 6.65, 22.26], [2.64, 2.21, 22.22], [3.86, 8.82, 24.66], [3.92, 4.41, 24.74], [1.29, 2.29, 24.29], [6.46, 6.72, 24.42], [1.34, 6.55, 24.37], [6.42, 2.13, 24.4], [0.28, 0.04, 26.26], [7.6, 4.37, 26.3], [5.33, 1.96, 26.8], [2.31, 6.4, 26.78], [5.46, 7.14, 27.12], [2.53, 2.46, 27.14], [6.49, 8.52, 38.29], [0.02, 0.65, 36.06], [6.5, 8.53, 33.72], [0.01, 0.65, 31.48], [6.48, 8.55, 29.1], [6.49, 2.61, 38.29], [0.02, 3.6, 36.06], [6.5, 2.62, 33.72], [0.05, 3.61, 31.45], [6.54, 2.64, 29.28], [1.32, 1.63, 38.29], [2.61, 2.62, 36.06], [1.32, 1.63, 33.72], [2.63, 2.61, 31.36], [1.26, 1.6, 29.17], [3.91, 0.64, 38.29], [5.2, 1.63, 36.06], [3.91, 0.65, 33.72], [5.18, 1.62, 31.38], [3.83, 0.58, 28.86], [6.49, 5.57, 38.29], [0.02, 6.56, 36.06], [6.5, 5.57, 33.72], [0.03, 6.55, 31.44], [6.52, 5.64, 29.09], [1.32, 4.58, 38.29], [2.61, 5.57, 36.06], [1.32, 4.59, 33.72], [2.63, 5.54, 31.38], [1.41, 4.54, 29.1], [3.91, 3.6, 38.29], [5.2, 4.59, 36.06], [3.91, 3.6, 33.72], [5.22, 4.6, 31.4], [4.0, 3.6, 28.99], [1.32, 7.54, 38.29], [2.61, 8.53, 36.06], [1.32, 7.54, 33.72], [2.64, 8.53, 31.39], [1.3, 7.54, 29.28], [3.91, 6.55, 38.29], [5.2, 7.54, 36.06], [3.91, 6.56, 33.72], [5.21, 7.54, 31.37], [3.89, 6.52, 29.05]], "largest_force_eV_per_A": 0.056}, "notes_on_the_results": {"warnings": ["The Fermi level has reached r²SCAN's own conduction band, whose carriers hold it back, so the barriers are less sure. The edges are read just behind the relaxed atoms."]}, "run_times": ["structure search with the learned potential PET-MAD and D3 (105 atoms): 101 s on 16 vCPUs (AMD EPYC).", "r²SCAN+rVV10 potentials and edges of a bulk crystal in our DFT code (6 atoms): 8 s on 16 vCPUs (AMD EPYC).", "HSE06 band edges of a bulk crystal in our DFT code (6 atoms): 8 s on 16 vCPUs (AMD EPYC).", "r²SCAN+rVV10 relaxation of a slab in our DFT code, 3 runs (45 to 105 atoms): 24 to 163 s each on 16 vCPUs (AMD EPYC).", "r²SCAN+rVV10 single point of a slab in our DFT code, 3 runs (45 to 105 atoms): 28 to 210 s each on 16 vCPUs (AMD EPYC, Intel Xeon)."]}